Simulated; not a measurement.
{"series": "Adsorption of OHx on β-Si₃N₄(0001) with 6.0 NH₂ and 6.0 NH per nm²", "what_changes": "the number of H", "about": "These values are gathered from the members' own records, and the series may have further members that aren't given here. A pair of members is compared in the methods that have both. The methods disagree on it if two put it in opposite orders, each by more than any stated margin, and it's otherwise too close to tell if one is within that margin. Signs are counted likewise. A percentage is null where the mean size is within the margin. Agreement between methods doesn't show that they're right.", "quantities": [{"quantity": "adsorption energy, in eV", "methods_and_checks": ["Plane-wave PAW DFT, with one adsorbate in a periodic slab's cell. A learned potential proposed the poses, r²SCAN+rVV10 relaxed the best, and the other functionals took its lowest structure, which they relaxed again on metals and left as it was elsewhere, so another form may be lower in them. Each value is for the lowest structure found in which the adsorbate stays whole, counted from the clean slab and the free adsorbate, and is negative for binding. A member that reacted in every start, or in effect in its lowest structure, is missing. Reactions weren't searched for and no barrier was calculated, so a member with no remark on a lower product may be only metastable too. Members can also differ in their cell, as each one's coverage shows, and unlike surfaces in their slab's thickness and in how fully they're ended."], "members": [{"member": "O", "note": "0.7 per nm²; O bonded to the surface's N at 1.40 Å, hydrogen-bonded; the search also met a lower product of a reaction, at -3.13 eV in r²SCAN+rVV10; its class is unchecked against measurements", "r²SCAN+rVV10": -2.35, "rev-vdW-DF2": -2.74, "RPBE-D3": -2.43, "HSE06-D3": -2.25, "ωB97M-V": -2.23}, {"member": "OH", "note": "0.7 per nm²; hydrogen-bonded; this state may have a partly filled band, so its energy may depend more than usual on the coverage; its class is unchecked against measurements; its own record has a doubt", "r²SCAN+rVV10": -0.85, "rev-vdW-DF2": -1.25, "RPBE-D3": -1.16, "HSE06-D3": -0.14}, {"member": "H2O", "note": "0.7 per nm²; hydrogen-bonded; its class is unchecked against measurements", "r²SCAN+rVV10": -0.57, "rev-vdW-DF2": -0.47, "RPBE-D3": -0.55, "HSE06-D3": -0.51, "ωB97M-V": -0.5}], "agreement": {"margin": 0.05, "all methods": {"on_each_member's_sign": {"agree": 3, "disagree": 0}, "on_each_pair's_order": {"agree": 2, "disagree": 1}}, "rev-vdW-DF2 against r²SCAN+rVV10": {"on_each_member's_sign": {"agree": 3, "disagree": 0}, "on_each_pair's_order": {"agree": 3, "disagree": 0}, "mean_difference": -0.23, "mean_absolute_difference_as_percent_of_the_mean_size": 23.6, "mean_absolute_difference_in_changes_between_members_as_percent_of_their_mean_size": 28.1}, "RPBE-D3 against r²SCAN+rVV10": {"on_each_member's_sign": {"agree": 3, "disagree": 0}, "on_each_pair's_order": {"agree": 3, "disagree": 0}, "mean_difference": -0.123, "mean_absolute_difference_as_percent_of_the_mean_size": 10.9, "mean_absolute_difference_in_changes_between_members_as_percent_of_their_mean_size": 18.5}, "HSE06-D3 against r²SCAN+rVV10": {"on_each_member's_sign": {"agree": 3, "disagree": 0}, "on_each_pair's_order": {"agree": 2, "disagree": 1}, "mean_difference": 0.29, "mean_absolute_difference_as_percent_of_the_mean_size": 23.1, "mean_absolute_difference_in_changes_between_members_as_percent_of_their_mean_size": 36.5}, "ωB97M-V against r²SCAN+rVV10": {"on_each_member's_sign": {"agree": 2, "disagree": 0}, "on_each_pair's_order": {"agree": 1, "disagree": 0}, "mean_difference": 0.095, "mean_absolute_difference_as_percent_of_the_mean_size": 6.5, "mean_absolute_difference_in_changes_between_members_as_percent_of_their_mean_size": 2.8}}}]}